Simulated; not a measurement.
{"series": "Adsorption of NH2 on monoclinic ZrO₂(001)", "what_changes": "how the surface is ended", "about": "These values are gathered from the members' own records, and the series may have further members that aren't given here. A pair of members is compared in the methods that have both. The methods disagree on it if two put it in opposite orders, each by more than any stated margin, and it's otherwise too close to tell if one is within that margin. Signs are counted likewise. A percentage is null where the mean size is within the margin. Agreement between methods doesn't show that they're right.", "quantities": [{"quantity": "adsorption energy, in eV", "methods_and_checks": ["Plane-wave PAW DFT, with one adsorbate in a periodic slab's cell. A learned potential proposed the poses, r²SCAN+rVV10 relaxed the best, and the other functionals took its lowest structure, which they relaxed again on metals and left as it was elsewhere, so another form may be lower in them. Each value is for the lowest structure found in which the adsorbate stays whole, counted from the clean slab and the free adsorbate, and is negative for binding. A member that reacted in every start, or in effect in its lowest structure, is missing. Reactions weren't searched for and no barrier was calculated, so a member with no remark on a lower product may be only metastable too. Members can also differ in their cell, as each one's coverage shows, and unlike surfaces in their slab's thickness and in how fully they're ended."], "members": [{"member": "bare monoclinic ZrO₂(001)", "note": "0.9 per nm²; N bonded to the surface's Zr at 2.37 Å; counted from a metastable form of the clean slab; its class is unchecked against measurements", "r²SCAN+rVV10": -1.65, "rev-vdW-DF2": -1.71, "RPBE-D3": -1.41, "HSE06-D3": -1.51, "ωB97M-V": -1.42}, {"member": "fluorinated monoclinic ZrO₂(001), with 7.5 bridging F per nm²", "note": "0.9 per nm²; N bonded to the surface's Zr at 2.35 Å, hydrogen-bonded; its class is unchecked against measurements", "r²SCAN+rVV10": -1.26, "rev-vdW-DF2": -1.16, "RPBE-D3": -1.01, "HSE06-D3": -1.19, "ωB97M-V": -1.24}, {"member": "hydroxylated monoclinic ZrO₂(001), with 7.5 bridging OH per nm²", "note": "0.9 per nm²; N bonded to the surface's Zr at 2.31 Å, hydrogen-bonded; its class is unchecked against measurements", "r²SCAN+rVV10": -1.01, "rev-vdW-DF2": -1.01, "RPBE-D3": -0.83, "HSE06-D3": -0.9, "ωB97M-V": -0.89}], "agreement": {"margin": 0.05, "all methods": {"on_each_member's_sign": {"agree": 3, "disagree": 0}, "on_each_pair's_order": {"agree": 3, "disagree": 0}}, "rev-vdW-DF2 against r²SCAN+rVV10": {"on_each_member's_sign": {"agree": 3, "disagree": 0}, "on_each_pair's_order": {"agree": 3, "disagree": 0}, "mean_difference": 0.0133, "mean_absolute_difference_as_percent_of_the_mean_size": 4.1, "mean_absolute_difference_in_changes_between_members_as_percent_of_their_mean_size": 25.0}, "RPBE-D3 against r²SCAN+rVV10": {"on_each_member's_sign": {"agree": 3, "disagree": 0}, "on_each_pair's_order": {"agree": 3, "disagree": 0}, "mean_difference": 0.223, "mean_absolute_difference_as_percent_of_the_mean_size": 17.1, "mean_absolute_difference_in_changes_between_members_as_percent_of_their_mean_size": 10.9}, "HSE06-D3 against r²SCAN+rVV10": {"on_each_member's_sign": {"agree": 3, "disagree": 0}, "on_each_pair's_order": {"agree": 3, "disagree": 0}, "mean_difference": 0.107, "mean_absolute_difference_as_percent_of_the_mean_size": 8.2, "mean_absolute_difference_in_changes_between_members_as_percent_of_their_mean_size": 10.9}, "ωB97M-V against r²SCAN+rVV10": {"on_each_member's_sign": {"agree": 3, "disagree": 0}, "on_each_pair's_order": {"agree": 3, "disagree": 0}, "mean_difference": 0.123, "mean_absolute_difference_as_percent_of_the_mean_size": 9.4, "mean_absolute_difference_in_changes_between_members_as_percent_of_their_mean_size": 32.8}}}]}